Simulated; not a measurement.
{"formula": "K3GdV2O8", "space_group": "P2_1/m", "property": "Bader charges", "method": {"name": "r²SCAN, with Bader's analysis of the density", "program": "our DFT code", "known_error": "In our tests on over 100 crystals, our DFT code's and VASP's mean charges of an element differed by 0.01 e in the median, and by about 0.3 e at most, in perchlorates, where our DFT code's match a calculation with all the electrons."}, "notes": ["Sites are numbered by element in the order of the structure's list, and are given only where an element's atoms differ by 0.05 e or more.", "A Bader charge is not an oxidation state: in a salt it's usually smaller, and in an alloy it also counts how the atoms share the space.", "Our own script averages the atoms' charges, and gives any maximum of the density on a bond between two like atoms of a non-metal or metalloid to those atoms.", "The remaining notes are on the crystal's structure and ground state.", "In a wide-gap oxide of Ti, V, Nb, Ta, Mo or W, the gap in r²SCAN is typically 0 to 15% below the measured edge of absorption, by our tests.", "r²SCAN can choose the wrong magnetic order, or give one to a crystal that really has none."], "caution": "The crystal's structure or ground state is in some doubt; see the notes after the results.", "structure": {"cell": {"a": 7.499, "b": 5.91, "c": 9.796, "beta": 90.73}, "sites": [["K", "2e", -0.0027, 0.25, 0.3085], ["K", "2e", 0.1351, 0.25, 0.9163], ["K", "2e", 0.6886, 0.25, 0.5801], ["Gd", "2e", 0.4917, 0.25, 0.2112], ["V", "2e", 0.2622, 0.25, 0.5898], ["V", "2e", 0.6881, 0.25, 0.9244], ["O", "2e", 0.0391, 0.25, 0.5948], ["O", "2e", 0.3326, 0.25, 0.4237], ["O", "2e", 0.4701, 0.25, -0.0337], ["O", "2e", 0.7952, 0.25, 0.079], ["O", "4f", 0.2602, 0.5123, 0.1685], ["O", "4f", 0.3416, 0.0116, 0.6718]], "relaxed_in": "r²SCAN", "starting_structure": "a guess, made by putting other elements into another crystal's structure, and relaxing or resizing it with learned potentials"}, "values": {"mean_charges_e": {"K": 0.86, "Gd": 2.24, "V": 2.22, "O": -1.16}, "charges_of_unlike_sites_e": {"O1": -1.09, "O2": -1.17, "O3": -1.12, "O4": -1.15, "O5": -1.17, "O6": -1.19}, "mean_basin_volumes_Å3": {"K": 18.9, "Gd": 14.6, "V": 7.3, "O": 16.4}}, "ground_state": {"method": "r²SCAN", "program": "our DFT code", "energy_above_hull_meV_per_atom": 0, "magnetic_order": "ferromagnetic", "kind_of_order_is_decided_in_this_method": false}, "notes_on_the_results": {"notes": ["The remaining notes are on the crystal's structure and ground state.", "The crystal's relaxation moved far from the starting structure.", "The magnetic order is undecided, since the lowest states are too close to rank with confidence."]}, "run_times": {"this_property": ["Our DFT code, r²SCAN single point with Bader charges (28 atoms, 90 k-points, spin-polarised): 60 s on 16 vCPUs (AMD EPYC)."]}}